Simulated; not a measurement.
{"formula": "AgInGa4Te8", "space_group": "C2", "property": "surface energy and band edges", "of": {"face": "(1 1 0)", "terminations": ["AgGa2, with Te at 0.60 Å beneath it as cut", "Te, with 2 Te at 0.10 Å beneath it as cut"]}, "method": {"name": "r²SCAN+rVV10 on a slab", "program": "dft"}, "notes": ["The cut breaks 3.2 Ga–Te (2.68 to 2.69 Å) and 1.6 Ag–Te (2.76 Å) bonds per nm², for the two new faces together.", "The slab's two sides differ, so its energy and stress are their means, and any pair of numbers is in the order of the terminations.", "The slab is bare and stoichiometric. A learned potential (PET-OMat) chose its cut.", "The values leave out spin–orbit coupling.", "The remaining notes are on the crystal's structure and ground state.", "r²SCAN+rVV10 puts Cu's and Ag's filled d levels too high, so such a compound's gap is typically 0.6 to 1.1 eV too narrow, and can close.", "With spin–orbit coupling a gap in r²SCAN+rVV10 is usually too narrow, so it needn't be nearer the real one than the gap without."], "caution": "Some of these results are doubtful; see the notes after them.", "structure": {"cell": {"a": 8.652, "b": 11.828, "c": 8.65, "beta": 90.25}, "sites": [["Ag", "2a", 0, 0, 0], ["In", "2b", 0, 0.5052, 0.5], ["Ga", "2a", 0, 0.5145, 0], ["Ga", "2b", 0, 0.99, 0.5], ["Ga", "4c", 0.2379, 0.7528, 0.2463], ["Te", "4c", 0.0079, 0.366, 0.2352], ["Te", "4c", 0.0204, 0.8635, 0.7429], ["Te", "4c", 0.2319, 0.1395, 0.4861], ["Te", "4c", 0.2452, 0.6398, 0.9879]], "relaxed_in": "r²SCAN+rVV10", "starting_structure": "a guess, made by putting other elements into another crystal's structure, and relaxing or resizing it with learned potentials", "slab": {"atoms": 42, "thickness_A": 20.9, "surface_cell": {"a": 7.33, "b": 8.65, "gamma": 90.1}}}, "values": {"mean_surface_energy_J_per_m2": null, "ionisation_energy_eV": null, "electron_affinity_eV": null}, "ground_state": {"method": "r²SCAN+rVV10", "program": "dft", "energy_above_hull_meV_per_atom": 0, "magnetic_order": "none"}, "notes_on_the_results": {"notes": ["As cut, the slab seems to have an electric field inside, from a polar cut or from charge that passes between its sides, and it wasn't relaxed. Another termination of this face needn't have one. Such a field tilts a slab's levels, and makes its energy depend on its thickness. So its figures are unreliable, and none is given as a value."], "on_the_method": {"known_error": "None applies, since it gives no value."}}, "run_times": {"this_property": ["The learned potential PET-OMat, first guess at the structure, which DFT may not use (14 atoms): 9 s on 4 vCPUs (AMD EPYC).", "The learned potential PET-OMat, screening and relaxations of candidate slabs, 4 runs (at most 128 atoms): from 63 s (1 face) to 6.2 min (17 faces) on 16 vCPUs, summing to 11 min.", "r²SCAN+rVV10 relaxation in a fixed cell, 6 runs (cell with vacuum): from 82 s (42 atoms, 6 k-points, 6 steps) to 10 min (84 atoms, 8 k-points, 7 steps) on 16 vCPUs (Intel Xeon), summing to 25 min.", "r²SCAN+rVV10 single point, 28 runs: from 18 s (28 atoms, 32 k-points) to 14 min (84 atoms, 32 k-points, cell with vacuum) on 16 vCPUs, summing to 60 min.", "r²SCAN+rVV10 single point with band energies, 3 runs (cell with vacuum): from 2.1 min (42 atoms, 16 k-points, bands at 20 k-points) to 12 min (70 atoms, 12 k-points, bands at 14 k-points) on 16 vCPUs (Intel Xeon), summing to 25 min.", "r²SCAN+rVV10 single point with band energies, 2 runs (14 atoms, bands at 1 k-point): 66 s (48 k-points) and 70 s (45 k-points) on 4 vCPUs (Intel Xeon).", "HSE06 single point with band energies (14 atoms, 45 k-points, bands at 2 k-points): 3.5 min on 32 vCPUs (Intel Xeon).", "HSE06 single point (14 atoms, 45 k-points): 3.7 min on 32 vCPUs (AMD EPYC).", "HSE06 single point, 3 runs (cell with vacuum): from 3.5 min (42 atoms, 4 k-points) to 18 min (56 atoms, 6 k-points) on 16 vCPUs (Intel Xeon), summing to 26 min.", "Together these used 43 vCPU-hours.", "These runs were for 6 cuts of its faces together."]}}